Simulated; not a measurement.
{"formula": "CaCu5In", "space_group": "I-4m2", "property": "orbital make-up of the electronic states", "method": {"name": "r²SCAN, with Löwdin's projections of the states", "program": "our DFT code", "known_error": "In our tests on 61 crystals, our DFT code and VASP agreed within 0.05 eV on a centre and 1 point on a share nine times in ten, but another choice of orbitals often changes a share by 10 to 60% of itself, and typically moves a centre by 0.1 eV, or by 0.3 for an early metal's d and 0.7 for a metal's p."}, "notes": ["Our DFT code projects the states on free atoms' orbitals, made orthogonal by Löwdin's method, and our own script averages over energy, so counts and shares are approximate.", "A shell's centre is the mean energy of the middle 80% of its filled states, over all its element's atoms, and its marks are the means around their 10% and 90% points. Its count includes its share of the bonds, so a formally empty shell has one too.", "Energies are from the Fermi level, and states are counted down to −12 eV, or −17 for In 5s and In 5p. A shell may have gaps between its marks, so its centre is a mean and needn't be a level. Weight in a distant band can pull a mark far out, and the centre too.", "Densities of states are of both spins, and are converged to about 5%, except beside narrow peaks and in dips. Those at the Fermi level are averaged over about 0.1 eV, so beside a steep edge they take in its tail.", "The empty d shell of Ca is projected on for the shares, and not for the counts.", "The d shell of Ca is wide enough to take in part of the neighbours' states, so its weight at the Fermi level can be too high.", "These states are calculated without spin–orbit coupling, which would split In 5p."], "caution": "Some of these results are doubtful; see the notes after them.", "values": {"filled_shells": {"Cu 3d": {"electrons_per_atom": 9.8, "centre_eV": -3.02, "lower_mark_eV": -4.0, "upper_mark_eV": -2.1}, "In 5s": {"electrons_per_atom": 1.4, "centre_eV": -6.5, "lower_mark_eV": -8.6, "upper_mark_eV": -1.5}, "In 5p": {"electrons_per_atom": 3.0, "centre_eV": -3.44, "lower_mark_eV": -5.9, "upper_mark_eV": -0.6}}, "states_at_the_fermi_level_per_eV_per_atom": 0.35, "mean_states_per_eV_per_atom_in_ranges_from_the_fermi_level": {"−1.5 to 0 eV": 0.36, "−0.3 to 0 eV": 0.4, "0 to 0.3 eV": 0.35, "0 to 1.5 eV": 0.34}, "shares_at_the_fermi_level_percent": {"In 5p": 20, "Ca 3d": 19, "Cu 3d": 18, "In 5s": 3, "the rest": 40}, "states_at_the_fermi_level_per_eV_per_atom_of_its_element": {"Ca 3d": 0.47, "Cu 3d": 0.089, "In 5s": 0.069, "In 5p": 0.5}}, "structure": {"cell": {"a": 6.531, "c": 5.107}, "sites": [["Ca", "2a", 0, 0, 0], ["Cu", "2c", 0, 0.5, 0.25], ["Cu", "8g", 0.3135, 0.3135, 0], ["In", "2d", 0, 0.5, 0.75]], "relaxed_in": "r²SCAN", "starting_structure": "a guess, made by putting other elements into a structure that a learned potential had relaxed, and scaling its cell"}, "ground_state": {"method": "r²SCAN", "program": "our DFT code", "energy_above_hull_meV_per_atom": 99, "magnetic_order": "none"}, "notes_on_the_results": {"notes": ["Within 1.5 eV of the Fermi level the density of states, per eV and atom and averaged over about 0.1 eV, is highest (0.45) at −1.25 eV. Within 1.5 eV of the Fermi level it is lowest (0.21) at the upper end of that range.", "The rest of the states lies in shells that aren't named, such as most elements' outer s, or in no orbital, as between the atoms. At the Fermi level it is so large that the named shells are a poor description. Most metals' empty p shells aren't projected on, so their neighbours' counts and shares take in part of that weight."]}, "run_times": {"this_property": ["Our DFT code, r²SCAN single point with density of states, 2 runs (7 atoms, 9×9×9 k-mesh, 16×16×16 k-mesh for the density of states): 20 to 52 s each on 16 vCPUs.", "Of these, the runs added for the analysis of the shells (methods run: r²SCAN) used 5.3 vCPU-minutes.", "Of these, the runs added for the analysis of the Fermi level (methods run: r²SCAN) used 14 vCPU-minutes.", "A calculation may also rest on runs that weren't added for it."]}}